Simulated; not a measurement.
{"what": "One Ar atom of 50 eV hits bare Si₀.₅Ge₀.₅(100), with buckled dimers (p(2×2)), at 75° from the normal, as an ion from a plasma would", "aimed_at": "point 2 of an evenly scattered sequence, travelling at 36° from the x axis", "series": "Other records change one of the energy, the projectile, the angle, the aim and the surface.", "method": "Born–Oppenheimer dynamics on r²SCAN forces from plane-wave PAW DFT in VASP, at a cutoff of 400 eV, with the PAW files Si_GW, Ge_d, H_GW and Ar_GW, the Γ point, Gaussian smearing of 0.08 eV and no dipole correction. Our script moved the atoms by velocity Verlet, with a varying time step. The slab was relaxed in r²SCAN, to forces of 0.04 eV/Å, and starts at rest, with no thermal or zero-point motion. The Ar arrives as a neutral atom with 50 eV far from the surface, and stands for an ion that has been neutralised on its way in. The atoms at the slab's back are on weak springs, with friction and a mass of at least 16 daltons, so that they take up the shock as a deep solid would. Atoms over 6.3 Å to the side of the first contact have a weaker friction, which takes up what would have spread sideways, unless the projectile has touched them or they're off their sites. Spin-polarised states are tried as atoms come loose. They're also tried every 70 steps while a bond is broken. If a trial's state is lower, and the atom or group that gains the moment is loose, that gets the difference back as motion, having been pulled back by too high a state. Otherwise the difference is lost. Whatever comes clear of the slab is taken out of the cell, and its energy is corrected for the rest of its way by calculating it and the slab apart. The run ends 60 fs after the last atom had 1 eV or was on its way out, or at a limit of time or steps. It goes on for up to 510 fs after the hardest collision while a halogen, or a projectile heavier than He, is driven in and most of the energy is potential, since it may then rebound. If a bond has changed, an atom other than H is over 2 Å from its place, or the slab has gained or lost an atom, it's then relaxed with its back held, which is a sudden quench.", "surface": "The slab was cut from the bulk crystal, with 7 atomic layers and an H-capped back. The lowest 2 layers and their H are held. The alloy is one random arrangement, with each layer half Ge and every dimer Si–Ge, whereas Ge gathers at a real face. For this impact it was repeated sideways, to 2 times the area. The cell is Ge₅₆Si₅₆H₃₂, over 245 Å², and 9.5 Å thick. Here only 64 atoms count as its back, and the rest are free.", "known_errors": "This is one trajectory, and no yield or mean. The first collision changes smoothly with the aim and the energy, but what leaves and what damage stays can change wholly with a shift of a few tenths of an Å, as a real surface's vibrations would bring. The surface is undamaged, where one under a plasma is soon disordered. The electrons stay in their ground state, so an ion's neutralisation energy and any heating of the electrons are left out. Along the part of its path that lies no more than 1 Å outside the slab, Lindhard and Scharff's formula puts the projectile's loss to them at 10.0 eV (20% of its energy), which is only a rough guide for so slow an atom. The usual cells' sizes and frictions were tested with the learned potential NEP89 and a ZBL repulsion, on 780 impacts of Ar at 25 to 75 eV on 13 surfaces, against cells of about 800 to 1,500 atoms, which for the amorphous ones were wider but no deeper. The projectile's fate was the same in 97%, and the energy that it kept differed by a mean 0.4% of the impact's. Where either cell lost an atom off its top, both lost as many in about 70%. The counts of broken bonds differed by 28% of their mean. This sort of impact hasn't been checked against measurements.", "doubts": ["Some of these results are doubtful; see the notes after them."], "depths": "Depths count down from the host's top, which is the highest atom of its own elements in the slab at rest, outside any loose molecule, and are negative above that. Bonds are judged by distance.", "first_atoms_near_the_line_of_flight_in_r²SCAN": [{"atom": "Ge", "depth_Å": 1.45, "off_the_line_by_Å": 1.37, "bonded_to": "3 Ge and 1 Si", "its_shortest_bond_Å": 2.35, "Bader_charge_e": -0.14}, {"atom": "Si", "depth_Å": 0.95, "off_the_line_by_Å": 1.78, "bonded_to": "2 Ge and 1 Si", "its_shortest_bond_Å": 2.34, "Bader_charge_e": 0.04}, {"atom": "Si", "depth_Å": 1.74, "off_the_line_by_Å": 0.59, "bonded_to": "1 Ge and 3 Si", "its_shortest_bond_Å": 2.34, "Bader_charge_e": 0.11}, {"atom": "Si", "depth_Å": 2.92, "off_the_line_by_Å": 1.87, "bonded_to": "2 Ge and 2 Si", "its_shortest_bond_Å": 2.38, "Bader_charge_e": 0.2}], "outcome_in_r²SCAN": "The Ar is reflected, and keeps 47.57 eV (95.1% of its energy). Nothing else leaves within 264 fs. No bond is left broken or new.", "the_trajectory_in_r²SCAN": {"fs": 264, "steps": 259, "the_projectile's_greatest_depth_Å": 0.25, "its_closest_approaches_Å": {"Ge": 1.91, "Si": 2.55}, "what_came_clear": [{"what": "Ar", "through": "the top", "clear_after_fs": 203, "kinetic_energy_far_away_eV": 47.57, "degrees_from_the_normal": 72, "turned_by_degrees": 33, "cost_of_the_rest_of_its_way_when_taken_out_eV": 0.03}], "greatest_kinetic_energy_of_one_of_the_slab's_atoms_eV": {"Si": {"in_the_trajectory": 0.13, "from_a_head-on_collision_of_two_free_atoms": 48.48}, "Ge": {"in_the_trajectory": 0.98, "from_a_head-on_collision_of_two_free_atoms": 45.79}}, "where_the_energy_is_at_the_end_eV": {"the_motion_of_all_that_left": 47.57, "the_motion_of_all_that_stayed": 1.22, "potential_energy": 1.35, "taken_up_by_friction": 0.71, "lost_by_the_total's_error": -0.85}, "some_steps": {"columns": ["fs", "the projectile's depth, Å", "its kinetic energy, eV", "its nearest atom, Å", "the slab's kinetic energy, eV", "the potential energy, eV"], "rows": [[0.8, -3.37, 50.01, "Ge 3.91", 0.0, 0.0], [5.0, -3.2, 49.99, "Ge 3.59", 0.0, 0.03], [9.2, -3.03, 49.94, "Ge 3.37", 0.0, 0.08], [13.4, -2.86, 49.92, "Ge 3.27", 0.0, 0.11], [17.6, -2.7, 49.95, "Ge 3.29", 0.0, 0.08], [21.8, -2.53, 50.01, "Ge 3.45", 0.0, 0.03], [25.9, -2.37, 50.07, "Ge 3.71", 0.0, -0.02], [30.1, -2.21, 50.11, "Si 3.92", 0.0, -0.04], [72.0, -0.61, 49.83, "Si 3.04", 0.02, 0.34], [99.5, 0.2, 43.89, "Ge 1.91", 0.98, 5.45], [111.0, 0.25, 46.71, "Ge 2.67", 1.64, 2.02], [158.6, -0.49, 45.9, "Ge 2.33", 1.21, 3.36], [201.9, -2.38, 47.6, "Si 4.16", 0.95, 1.9], [242.6, null, null, null, 1.12, 1.58]]}}, "the_hardest_collision": {"about": "The step with the greatest force on the projectile, before anything had left. Its potential energy counts from the slab at rest and the projectile far away, and is a single point in each method on r²SCAN's structures. ", "fs": 99.5, "depth_Å": 0.2, "nearest_atom": "Ge", "distance_Å": 1.91, "r²SCAN_force_eV_per_Å": 13.4, "the_projectile's_kinetic_energy_eV": 43.89, "potential_energy_eV": {"r²SCAN": 5.45, "r²SCAN+rVV10": 5.27, "PBEsol": 5.01, "RPBE": 6.01}, "the_methods'_spread": "1.00 eV, which is 2% of the impact's energy"}, "starting_structure": {"about": "36 atoms at and beneath the first contact, relaxed in r²SCAN. All places are in Cartesian Å, with x and y from the aim, and z from the host's top. The line of flight crosses x = y = 0 at z = 1.96.", "cell": [[11.067, 11.067, 0.0], [-11.067, 11.067, 0.0], [0.0, 0.0, 23.5]], "r²SCAN_gap_on_these_k-points_eV": 0.59, "atoms": ["Ge 1.54 4.29 0.00", "Ge 7.74 3.03 -0.01", "Ge 7.10 -1.21 -0.06", "Ge 2.20 -2.38 -0.07", "Si 4.00 7.28 -0.92", "Si 4.00 -3.79 -0.92", "Si -1.51 1.67 -0.94", "Si -0.26 5.69 -0.95", "Si 5.28 0.14 -0.97", "Ge -2.41 4.87 -1.45", "Ge 0.65 2.44 -1.46", "Ge 6.16 -3.06 -1.48", "Si 3.19 -0.68 -1.54", "Ge 3.24 5.17 -1.72", "Si 6.11 2.18 -1.75", "Si 0.58 -3.34 -1.74", "Si 0.58 7.73 -1.74", "Si -2.31 -0.36 -1.75", "Ge 1.94 0.88 -2.89", "Si -0.87 -1.86 -2.92", "Si 4.69 3.67 -2.97", "Ge -0.87 3.67 -3.10", "Ge 4.64 -1.86 -3.13", "Si 1.87 6.44 -3.23", "Si 7.42 0.89 -3.23", "Si 3.32 2.29 -4.30", "Ge 0.49 -0.48 -4.38", "Si 6.00 5.04 -4.41", "Si 0.53 5.03 -4.48", "Si 6.06 -0.49 -4.49", "Ge -2.31 2.32 -4.57", "Ge 1.93 3.62 -5.75", "Ge 4.66 0.93 -5.78", "Si -0.87 0.90 -5.83", "Si 1.85 -1.84 -5.87", "Ge 0.51 2.29 -7.20"]}, "notes_on_the_results": {"doubts": ["The total energy's final error, of 0.85 eV (2% of the impact's energy), is over a tenth of the little that the projectile lost."]}, "run_times": ["r²SCAN relaxation in VASP (144 atoms): 4,425 s on 32 vCPUs (AMD EPYC).", "single points of a free atom or molecule in VASP, in several spin states (r²SCAN) (1 atoms): 32 s on 16 vCPUs (AMD EPYC).", "a leg of a r²SCAN trajectory in VASP, 4 runs (145 atoms): 1,630 to 7,319 s each on 32 vCPUs (AMD EPYC, Intel Xeon).", "single points in VASP (r²SCAN, r²SCAN+rVV10, PBEsol, RPBE), 2 runs (144 to 145 atoms): 808 to 1,728 s each on 32 vCPUs (AMD EPYC, Intel Xeon).", "single points of a free atom or molecule in VASP, in several spin states (r²SCAN, r²SCAN+rVV10, PBEsol, RPBE) (1 atoms): 54 s on 16 vCPUs (AMD EPYC).", "r²SCAN single point in VASP, with Bader's charges by critic2 (144 atoms): 305 s on 32 vCPUs (AMD EPYC)."]}